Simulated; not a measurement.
{"material": "R-3m Bi(0001) on P4/nmm LaOF(101)", "family": "metals on semiconductors and insulators", "design": {"substrate": "LaOF", "film": "Bi", "fit": 1}, "method": "One abrupt interface between two stoichiometric slabs in vacuum, at 0 K, with the film strained to the substrate. Indices are on the axes of each space group's standard setting. Each crystal was relaxed beforehand in r²SCAN+rVV10 in VASP. The learned potential PET-MAD ranked its faces and endings, and with D3 chose the arrangement, and but for magnetic metals and some other magnets set the film's thinning and inner displacements and each slab's far face, which DFT holds as they are. r²SCAN+rVV10 in our DFT code (PAW, 480 eV, dipole correction) relaxed up to 6 Å on each side of the interface, and the same atoms of each slab alone, for up to three pairs of endings. The values are those of the pair with the highest work of separation less the cost of its two cuts, which is the potential's less what the bare slabs gain in DFT. Band edges are those of the unstrained bulk crystals in HSE06, plus any spin–orbit shift from r²SCAN in VASP, lined up by the atoms' potentials in each slab's middle, and followed to the interface along any field there.", "check_against_measurements": {"summary": "The barriers were compared with published measurements on 249 pairs, whatever face was measured and with a pair's two barriers related by its measured gap, and were 0.45 eV off for electrons and 0.53 for holes (root mean square), with the largest misses on wide gaps. Their differences between two substrates under one metal beat predicting none, though for electrons only narrowly without the gaps of over 5 eV, but those between two metals on one substrate didn't: they were 0.44 eV off against 0.38, though 70% of those measured at 0.2 eV or more had the right sign. The works were compared with those of 62 pairs, mostly from liquid drops on ceramics or glass and then raised by 28% (the median by which the solid metals' calculated surface energies exceed their liquids' measured surface tensions), and were 0.76 J/m² too high on average, most of all on nitrides, SiC and diamond, and their differences were worse than predicting none (1.04 against 0.54 J/m²). The dipole is unchecked. Where two metals' barriers were calculated to differ by 0.65 eV or more, the measured difference was typically a third of that, so a ranking of metals is the calculation's, and may not hold in real contacts. The 25 electron barriers that were calculated at 0.6 eV or less, with 1.5 eV or more for holes, were 0.5 eV too low on average. About a fifth of the library was added after this comparison: most of its magnets, ordered alloys and semimetals, every crystal of over 24 atoms, and those with Pr, Nd or a noble gas. Eleven electron barriers with those metals, seven of them Cr's, were then 0.77 eV off, or 0.43 without Cr on BN, which was 2.2 eV too low. Three more were stopped unfinished.", "properties": {"electron barrier": {"bar": "missed, with an error in a change of substrate of 0.63 eV, against a bar of 0.40 and 1.31 for predicting no change", "least_change_taken_as_resolved": "0.65 eV"}, "hole barrier": {"bar": "missed, with an error in a change of substrate of 0.80 eV, against a bar of 0.40 and 1.71 for predicting no change", "least_change_taken_as_resolved": "0.8 eV"}}, "failed": {"a barrier's change between two metals on one substrate": "an error of 0.44 eV, against a bar of 0.40 and 0.38 for predicting no change", "work of separation": "an error in a change of 1.04 J/m², against a bar of 0.45 and 0.54 for predicting no change"}}, "known_limit": "Against measurements of liquid metals on crystals with a gap, this method's works of separation did worse than predicting no change. They are those of ideal, clean faces, and can be many times the measured ones, above all on diamond, SiC and nitrides.", "warnings": ["Nothing tests how far the two crystals would react in time, or whether this interface could be grown. Other faces, endings or oxygen contents can give very different values."], "caution": "Some of these results are doubtful; see the notes after them.", "substrate": {"formula": "LaOF", "space_group": "P4/nmm", "lattice_lengths_A": [4.059, 4.059, 5.797], "face": "(101)", "cells_in_the_ending": 1, "outer_planes_before_relaxing": "OF, La₂ at 0.8 Å, OF at 1.7 Å", "on_the_relaxed_bare_face": "each element's outermost atom lies at a depth of 0.0 Å for O, 0.0 Å for F and 0.7 Å for La", "hse06_gap_eV": 6.39, "r2scan_rvv10_gap_without_spin_orbit_coupling_eV": 5.02, "spin_orbit_coupling_included": true, "bare_ionisation_energy_eV": 6.68, "bare_electron_affinity_eV": 0.29}, "film": {"formula": "Bi", "space_group": "R-3m", "lattice_lengths_A": [4.524, 4.524, 12.052], "face": "(0001)", "cells_in_the_ending": 1, "outer_planes_before_relaxing": "Bi, Bi at 1.6 Å", "note": "The lattice lengths are the unstrained crystal's, and the bare levels the strained film's.", "bare_work_function_eV": 4.38}, "fit": "3 cells of Bi(0001) on 2 of LaOF(101), with [1-100] along [010], in 57.4 Å² and 90 atoms; the film is strained by +4.3% and +3.6% in the plane and −5.6% along its normal", "values": {"electron_barrier_eV": 3.31, "hole_barrier_eV": 3.09, "work_of_separation_J_per_m2": 0.31, "shortest_distance_across_A": 2.61, "interface_dipole_eV": 0.79}, "standard_errors": {}, "definitions": {"electron_barrier_eV": "The substrate's conduction edge less the Fermi level.", "hole_barrier_eV": "The Fermi level less the substrate's valence edge.", "work_of_separation_J_per_m2": "The energy to part the interface into two relaxed slabs, with the film still strained.", "shortest_distance_across_A": "The shortest distance between an atom of the substrate and one of the film.", "interface_dipole_eV": "How far joining raises the film's levels against the substrate's, from where a common vacuum level puts them."}, "search": ["the learned potential PET-MAD, with D3's dispersion, relaxed 32 placings, and has a work of separation of 0.35 J/m² for this one", "LaOF ends, before relaxing and in one cell of its face, in OF, La₂ at 0.8 Å, OF at 1.7 Å", "Bi ends, before relaxing and in one cell of its face, in Bi, Bi at 1.6 Å"], "other_endings": [], "bonding": "shortest distance across 2.61 Å (Bi–O, the film's atom first); contacts within 1.17 times their covalent radii and 0.7 Å of both atoms' shortest: Bi–La 3.5 per nm² at 3.66–4.03 Å", "structure": {"cell_A": [[-8.117, 0.0, 0.0], [-4.059, -7.077, 0.0], [0.0, 0.0, 43.2]], "symbols": "O F La La O F O F La La O F O F La La O F O F La La O F O F La La O F O F La La O F O F La La O F O F La La O F O F La La O F O F La La O F O F La La O F O F La La O F Bi Bi Bi Bi Bi Bi Bi Bi Bi Bi Bi Bi Bi Bi Bi Bi Bi Bi", "substrate_atoms": 72, "positions_from_the_learned_potential_A": [[-6.09, -5.75, 6.56], [-8.11, -2.17, 6.58], [-8.11, -6.72, 7.24], [-6.09, -3.56, 7.45], [-8.12, -4.58, 8.2], [-6.09, -1.02, 8.23], [-6.09, -3.41, 9.82], [-8.11, -6.93, 9.8], [-8.12, -4.42, 10.55], [-6.09, -1.22, 10.77], [-8.12, -2.23, 11.5], [-6.09, -5.77, 11.5], [-6.09, -1.07, 13.16], [-8.12, -4.61, 13.16], [-8.12, -2.1, 13.88], [-6.09, -5.96, 14.11], [-8.12, -6.98, 14.83], [-6.09, -3.44, 14.83], [-6.09, -5.82, 16.49], [-8.12, -2.28, 16.49], [-8.12, -6.85, 17.21], [-6.09, -3.63, 17.43], [-8.12, -4.66, 18.15], [-6.09, -1.12, 18.15], [-6.09, -3.49, 19.81], [-8.12, -7.03, 19.81], [-8.12, -4.52, 20.52], [-6.1, -1.3, 20.75], [-8.12, -2.33, 21.5], [-6.11, -5.87, 21.51], [-6.14, -1.12, 23.13], [-8.11, -4.71, 23.09], [-8.12, -2.22, 23.85], [-6.13, -6.06, 24.08], [-8.13, -7.04, 24.66], [-6.07, -3.57, 24.58], [-10.15, -5.75, 6.56], [-4.05, -2.17, 6.58], [-4.06, -6.72, 7.24], [-10.15, -3.56, 7.45], [-4.06, -4.58, 8.2], [-2.03, -1.02, 8.23], [-2.03, -3.41, 9.82], [-4.06, -6.93, 9.8], [-4.06, -4.42, 10.55], [-2.03, -1.22, 10.77], [-4.06, -2.23, 11.5], [-10.15, -5.77, 11.5], [-2.03, -1.07, 13.16], [-4.06, -4.61, 13.16], [-4.06, -2.1, 13.88], [-10.15, -5.96, 14.11], [-4.06, -6.98, 14.83], [-2.03, -3.44, 14.83], [-10.15, -5.82, 16.49], [-4.06, -2.28, 16.49], [-4.06, -6.85, 17.21], [-10.15, -3.63, 17.43], [-4.06, -4.66, 18.15], [-2.03, -1.12, 18.15], [-2.03, -3.49, 19.81], [-4.06, -7.03, 19.81], [-4.06, -4.52, 20.53], [-2.03, -1.3, 20.75], [-4.06, -2.32, 21.5], [-10.13, -5.87, 21.51], [-1.98, -1.12, 23.13], [-4.06, -4.8, 23.09], [-4.06, -2.18, 23.86], [-10.11, -6.05, 24.06], [-4.06, -7.05, 24.96], [-10.15, -3.58, 24.58], [-5.27, -4.71, 36.64], [-10.68, -4.71, 35.12], [-7.98, -0.01, 32.66], [-5.28, -4.7, 31.14], [-6.58, -2.45, 28.85], [-7.96, -0.03, 27.31], [-9.33, -2.35, 36.64], [-6.62, -2.35, 35.12], [-7.98, -4.73, 32.66], [-9.34, -2.39, 31.15], [-6.66, -7.06, 28.78], [-7.95, -4.7, 27.28], [-9.33, -7.07, 36.64], [-6.62, -7.07, 35.12], [-3.92, -2.37, 32.66], [-5.25, -0.01, 31.16], [-10.6, -4.68, 28.81], [-3.9, -2.38, 27.39]], "relaxed_positions_A": [[-6.09, -5.75, 6.56], [-8.11, -2.17, 6.58], [-8.11, -6.72, 7.24], [-6.09, -3.56, 7.45], [-8.12, -4.58, 8.2], [-6.09, -1.02, 8.23], [-6.09, -3.41, 9.82], [-8.11, -6.93, 9.8], [-8.12, -4.42, 10.55], [-6.09, -1.22, 10.77], [-8.12, -2.23, 11.5], [-6.09, -5.77, 11.5], [-6.09, -1.07, 13.16], [-8.12, -4.61, 13.16], [-8.12, -2.1, 13.88], [-6.09, -5.96, 14.11], [-8.12, -6.98, 14.83], [-6.09, -3.44, 14.83], [-6.09, -5.82, 16.49], [-8.12, -2.28, 16.49], [-8.12, -6.85, 17.21], [-6.09, -3.63, 17.43], [-8.12, -4.66, 18.15], [-6.09, -1.12, 18.15], [-6.09, -3.49, 19.81], [-8.12, -7.03, 19.81], [-8.12, -4.52, 20.53], [-6.09, -1.3, 20.76], [-8.12, -2.33, 21.5], [-6.1, -5.87, 21.51], [-6.11, -1.14, 23.12], [-8.12, -4.71, 23.08], [-8.12, -2.2, 23.85], [-6.12, -6.06, 24.06], [-8.13, -7.04, 24.7], [-6.07, -3.58, 24.62], [-10.15, -5.75, 6.56], [-4.05, -2.17, 6.58], [-4.06, -6.72, 7.24], [-10.15, -3.56, 7.45], [-4.06, -4.58, 8.2], [-2.03, -1.02, 8.23], [-2.03, -3.41, 9.82], [-4.06, -6.93, 9.8], [-4.06, -4.42, 10.55], [-2.03, -1.22, 10.77], [-4.06, -2.23, 11.5], [-10.15, -5.77, 11.5], [-2.03, -1.07, 13.16], [-4.06, -4.61, 13.16], [-4.06, -2.1, 13.88], [-10.15, -5.96, 14.11], [-4.06, -6.98, 14.83], [-2.03, -3.44, 14.83], [-10.15, -5.82, 16.49], [-4.06, -2.28, 16.49], [-4.06, -6.85, 17.21], [-10.15, -3.63, 17.43], [-4.06, -4.66, 18.15], [-2.03, -1.12, 18.15], [-2.03, -3.49, 19.81], [-4.06, -7.03, 19.81], [-4.06, -4.52, 20.54], [-2.03, -1.3, 20.76], [-4.06, -2.32, 21.49], [-10.14, -5.87, 21.51], [-2.01, -1.14, 23.12], [-4.06, -4.74, 23.07], [-4.06, -2.18, 23.86], [-10.12, -6.05, 24.05], [-4.07, -7.04, 24.79], [-10.14, -3.58, 24.62], [-5.25, -4.69, 36.79], [-10.66, -4.68, 35.27], [-7.96, 0.01, 32.81], [-5.25, -4.69, 31.28], [-6.56, -2.46, 29.02], [-7.9, -0.08, 27.39], [-9.31, -2.33, 36.79], [-6.6, -2.33, 35.27], [-7.96, -4.71, 32.81], [-9.31, -2.35, 31.29], [-6.58, -7.11, 28.98], [-7.9, -4.76, 27.43], [-9.31, -7.05, 36.79], [-6.6, -7.04, 35.27], [-3.9, -2.35, 32.81], [-5.24, 0.02, 31.29], [-10.59, -4.77, 28.99], [-3.86, -2.42, 27.51]], "largest_force_eV_per_A": 0.033}, "notes_on_the_results": {"warnings": ["Bi has few states at its Fermi level, which its faces, strain or doping can therefore move, and it's calculated without spin–orbit coupling."]}, "run_times": ["structure search with the learned potential PET-MAD and D3 (90 atoms): 144 s on 16 vCPUs (AMD EPYC).", "r²SCAN+rVV10 potentials and edges of a bulk crystal in our DFT code (6 atoms): 4 s on 16 vCPUs (AMD EPYC).", "HSE06 band edges of a bulk crystal in our DFT code (6 atoms): 8 s on 16 vCPUs (AMD EPYC).", "r²SCAN+rVV10 relaxation of a slab in our DFT code, 3 runs (18 to 90 atoms): 23 to 151 s each on 16 vCPUs (AMD EPYC).", "r²SCAN+rVV10 single point of a slab in our DFT code (90 atoms): 269 s on 60 vCPUs (AMD EPYC).", "r²SCAN+rVV10 single point of a slab in our DFT code, 2 runs (18 to 72 atoms): 53 to 214 s each on 16 vCPUs (AMD EPYC)."]}